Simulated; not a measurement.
{"film": "amorphous In–Ti oxide (In:Ti = 5:1)", "defect": "an oxygen vacancy", "series": "Oxygen vacancies in amorphous In–Ti oxide (In:Ti = 5:1), from site to site", "method": "Plane-wave PAW DFT in our DFT code, at the one k-point (¼, ¼, ¼) and at the film's own fixed lattice. r²SCAN found the structures, with the middle of a smooth cutoff at 330 eV in the searches and then at 540 eV. HSE06, DD-PBE0 and HISS are single points at those structures, at 510 eV. DD-PBE0 has 1/ε∞ = 0.24 of exact exchange, by the film's calculated ε∞, and HISS is a double range-separated hybrid. An even number of electrons was relaxed without spin, and then tested for a lower magnetic state in r²SCAN, but in the hybrids' single points only at saddles with a narrow gap, and where Ti has about a fifth or more of r²SCAN's highest filled level. \"HSE06, relaxed\" is no single point, but has each structure converged again in HSE06. At each charge DFT relaxed starting structures about the site, and for a full shell that stayed there a learned potential proposed more. The lowest form at the site was taken, which needn't be the lowest in the cell. Where hops were searched, it then settled, step by step, into any lower minimum that it reaches with its electrons kept, either over less than 0.2 eV or, if that minimum is no hop away, by a way no higher than its lowest hop. Values are for the settled form unless they say otherwise. No search was made for single electrons on one or two Ti ions, which r²SCAN may not hold. A vacancy lies at that O site of the perfect film which is left over when all O are matched to those by the least movement, so it can move while trapped electrons stay on some of the same metals. An ionised one often settles at another site, and its main level then includes that move. Annealing, which wasn't done, would let an ionised one find lower sites and the glass close up further about it, and so raise its levels. Where no other start held two electrons, some moved metals or an O by 1 to 3 Å to make room for them, and how fast such a form arises is unknown. A hop moves an O or H by over 1.5 Å to another site, or changes what an H is bonded to. It keeps any trapped electrons at every minimum and saddle on its way, and in r²SCAN has a barrier back of at least 0.15 eV. Its barrier is r²SCAN's highest saddle over the start, with no zero-point energy or correction for images. Where it has several, those within 0.1 eV of that one were tested too, and some lower ones, as where its prefactor is large. Its rate adds the waiting time over any of them that lengthens the wait by a quarter or more in some method. An untested one may still be the slowest. A rate is along that one way, and counts no time in any minimum but the start. A hop's end may fall further. A single hop may be undone, so these aren't the activation energies of diffusion. Climbing-image nudged elastic bands (NEBs) ran towards the likeliest neighbouring minima. A saddle was sought at each hump, and any that converged was relaxed down both sides, until saddles, or NEBs with no hump, joined the two ends, or a few rounds had run. The lowest hops found are given, with each sort of end in turn. Rates are from harmonic transition-state theory with quantum modes and no thermal expansion, times Skodje and Truhlar's tunnelling factor for a parabolic barrier. A prefactor is one saddle's rate divided by exp(−barrier/kT), so it includes the zero-point energy, which the barrier leaves out. Every method's rate has r²SCAN's prefactor, in which any other mode within 15 cm⁻¹ of zero counts as 15. The modes are the whole cell's, at the lower cutoff. Structures and charges are r²SCAN's. A metal counts as bonded to O and to H within 2.65 and 2.45 Å for In and 2.55 and 2.3 Å for Ti. A bond to O is broken or made if it passes that by 0.15 Å on both sides. Coordinates are in Å from the O, the vacant site, the H or the middle of two H.", "film's_making": "The film is modelled by 6 cubic and periodic cells of 155 atoms, with no surface and no hydrogen of their own. They're fully oxidised (In at +3, Ti at +4), so no cation dopes them, and they have no carriers. A learned potential cooled each from a melt, at 30 K/ps from 1,900 to 700 K, at no pressure. Its cations began mixed at random, and cells so small can't show whether they would separate. 1 more of this film's cells was dropped for beginning to crystallise. r²SCAN relaxed the cells to zero pressure, though a cube keeps a shear stress, mostly of 1 to 2 GPa, and aged them: it put a vacancy (neutral, and +2) or a proton at each O, or a hydride beside each metal atom, relaxed, undid that and relaxed again, and kept forms that were over 0.04 eV lower with no O–O or metal–metal bond. A wider search can still find lower ones. A sputtered or ALD film isn't made so, and its structure may differ.", "known_errors": "A random sample of defects was repeated, across some tens of amorphous oxides of In or Sn with various other cations. At the same structures, 55 r²SCAN barriers differed in VASP by 0.04 eV (root mean square; 5% of their mean). Against the RPA at the same structures, 227 barriers differed by 14% of their mean in r²SCAN, 8% in HSE06, 7% in DD-PBE0 and 18% in HISS (root mean squares). On average r²SCAN's were 7% lower, and HISS's 7% higher. The following tests are of the same methods in amorphous In–Ga–Zn oxides, and not in this film. At 34 sites r²SCAN's search was repeated with twice the effort and another seed. Of their 50 lowest barriers, 37 stayed within 0.05 eV. The rest moved by a median of 24%, and three several-fold, mostly as the defect began in another form. At the full cutoff and with opposite finite differences, 12 hops' r²SCAN prefactors moved by 0.08 of a decade (root mean square; 20%), but the harmonic approximation itself wasn't tested. Converged again in cells eight times as large, in r²SCAN at the lower cutoff, 61 barriers moved by 0.10 eV (root mean square; 12% of their mean), and most where the defect rearranges the film widely. Nine more had saddles whose filled level lay over r²SCAN's conduction edge or within 0.3 eV of it, and at least four of those ionised. Even with their electrons kept at the defect, the nine fell by 25% on average (17% in HSE06 at those structures), and two by over 75%. ", "lab_check": "Nothing that this method gives for defects in this film has been checked against measurements. Against six measured amorphous oxides with Sn or Mg, HSE06's gaps were on average 31% too narrow, and HISS's and DD-PBE0's 12 and 15% off (root mean squares). What follows is of the same method in oxides of In, Ga and Zn alone. We found no measured barrier or rate that is known to be this defect's, so these values are unchecked. Models of films' anneals and transistors' drift that were built on like calculations have missed their tests against measurements.", "cell": {"atoms": "In50 Ti10 O95", "side_Å": 12.73, "film's_density_g/cm³": 6.37}, "site": "cell 2, site 94 (In4), an O that was chosen at random, apart from its cell's others", "charges": [{"charge": "+2", "start": {"vacant_O_site_in_the_perfect_film,_which_isn't_the_chosen_one": {"its_metals_(and_how_many_O_each_has)": "In at 2.14 Å (6 O), In at 2.14 Å (5 O), In at 2.16 Å (5 O)", "Bader_charge_e": -1.3, "electron's_potential_energy_over_the_mean_at_O_eV": 0.66}}, "search": "17 relaxations at neighbouring places, 42 NEBs and 53 saddles", "hops": [{"hop": "the vacancy moves", "saddles_on_the_way": 4, "film's_change": {"furthest_move": "O by 2.83 Å", "move_over_0.5_Å": "5 O and 2 In", "bonds_broken": "8 In–O and 1 Ti–O", "bonds_made": "9 In–O"}, "saddle": {"its_unstable_mode_moves_most": "O", "moving_O's_metals": "In at 2.10 Å (5 O), In at 2.12 Å (5 O), In at 2.18 Å (5 O)", "atoms_within_3.5_Å_of_the_moving_O_xyz": "O 0.00 0.00 0.00; In -1.20 -1.54 -0.78; In -0.24 2.02 -0.59; In 1.50 -1.42 0.70; O 0.74 -2.37 -1.08; O 0.39 -1.19 2.41; In -1.81 0.05 2.15; O -1.27 2.03 1.59; O 0.25 1.48 -2.65; O -2.96 -0.72 -0.03; O 1.05 3.12 0.56; O -1.66 -1.08 -2.76; In 2.14 0.26 -2.72", "imaginary_wavenumber_cm⁻¹": 72}, "end": {"metals_about_the_emptied_site": "In3Ti"}, "end_over_the_start_eV": {"r²SCAN": -0.16, "HSE06": -0.23, "DD-PBE0": -0.23, "HISS": -0.3, "HSE06, relaxed": -0.21}, "barrier_eV": {"r²SCAN": 0.63, "HSE06": 0.51, "DD-PBE0": 0.52, "HISS": 0.46, "HSE06, relaxed": 0.53}, "barrier's_range_across_methods": {"eV": 0.16, "percent_of_their_mean": 31}, "repeats": [{"method": "Exact exchange with RPA correlation in our DFT code, on r²SCAN's orbitals, with a screening cutoff of 200 eV and at the same k-point and structures. The program warns of so coarse a mesh, but in one InGaZnO₄ cell a 2×2×2 one moved a level and two barriers by under 0.01 eV (about 1% of a barrier).", "barrier_eV": 0.6}], "zero-point_change_eV": 0.04, "rates": {"100 °C": {"prefactor_THz": 4.9, "log10_of_the_rate_per_second": {"r²SCAN": 4.2, "HSE06": 5.8, "DD-PBE0": 5.7, "HISS": 6.4, "HSE06, relaxed": 5.5}, "range_in_decades": 2.2}, "250 °C": {"prefactor_THz": 6.6, "log10_of_the_rate_per_second": {"r²SCAN": 6.8, "HSE06": 7.9, "DD-PBE0": 7.8, "HISS": 8.4, "HSE06, relaxed": 7.7}, "range_in_decades": 1.6}, "400 °C": {"prefactor_THz": 7.5, "log10_of_the_rate_per_second": {"r²SCAN": 8.2, "HSE06": 9.1, "DD-PBE0": 9.0, "HISS": 9.4, "HSE06, relaxed": 8.9}, "range_in_decades": 1.2}}}, {"hop": "the vacancy moves", "saddles_on_the_way": 2, "film's_change": {"furthest_move": "O by 2.23 Å", "move_over_0.5_Å": "2 O and 2 In", "bonds_broken": "2 In–O and 1 Ti–O", "bonds_made": "3 In–O"}, "saddle": {"its_unstable_mode_moves_most": "O", "moving_O's_metals": "In at 1.95 Å (5 O), In at 1.99 Å (4 O)", "atoms_within_3.5_Å_of_the_moving_O_xyz": "O 0.00 0.00 0.00; In -0.37 1.90 -0.17; In 1.28 -1.38 0.63; O 0.97 -2.39 -1.24; O -1.81 -2.23 -0.44; O -1.44 -0.84 -2.67; O 0.21 -2.43 2.04; O 3.11 -0.28 0.63; Ti -0.80 -2.41 -1.94; O 1.35 2.80 0.82; O -1.53 2.46 1.60; O -1.90 2.37 -1.56", "imaginary_wavenumber_cm⁻¹": 106}, "end": {"metals_about_the_emptied_site": "In3"}, "end_over_the_start_eV": {"r²SCAN": 0.24, "HSE06": 0.25, "DD-PBE0": 0.25, "HISS": 0.22, "HSE06, relaxed": 0.27}, "barrier_eV": {"r²SCAN": 0.64, "HSE06": 0.65, "DD-PBE0": 0.65, "HISS": 0.64, "HSE06, relaxed": 0.67}, "barrier's_range_across_methods": {"eV": 0.02, "percent_of_their_mean": 4}, "zero-point_change_eV": -0.01, "rates": {"100 °C": {"prefactor_THz": 6.6, "log10_of_the_rate_per_second": {"r²SCAN": 4.1, "HSE06": 4.0, "DD-PBE0": 4.0, "HISS": 4.1, "HSE06, relaxed": 3.8}, "range_in_decades": 0.3}, "250 °C": {"prefactor_THz": 6.6, "log10_of_the_rate_per_second": {"r²SCAN": 6.6, "HSE06": 6.6, "DD-PBE0": 6.6, "HISS": 6.6, "HSE06, relaxed": 6.4}, "range_in_decades": 0.2}, "400 °C": {"prefactor_THz": 6.7, "log10_of_the_rate_per_second": {"r²SCAN": 8.0, "HSE06": 8.0, "DD-PBE0": 8.0, "HISS": 8.0, "HSE06, relaxed": 7.8}, "range_in_decades": 0.2}}}, {"hop": "the vacancy moves", "saddles_on_the_way": 2, "film's_change": {"furthest_move": "O by 1.88 Å", "move_over_0.5_Å": "5 O, 2 Ti and 1 In", "bonds_broken": "3 In–O and 2 Ti–O", "bonds_made": "5 In–O"}, "saddle": {"its_unstable_mode_moves_most": "O", "moving_O's_metals": "Ti at 1.85 Å (5 O), In at 2.10 Å (4 O)", "atoms_within_3.5_Å_of_the_moving_O_xyz": "O 0.00 0.00 0.00; Ti -1.55 -0.84 -0.56; In 0.04 -0.03 2.10; In 2.55 0.90 -0.11; O -0.51 -1.80 -1.98; O 2.42 -1.21 -0.40; O -2.34 -1.03 1.02; O -2.53 0.54 -1.21; Ti 1.36 -1.99 -1.64; O 1.99 0.82 2.03; O -1.19 1.54 2.52; O 2.17 1.30 -2.15; In 0.66 2.66 -1.99", "imaginary_wavenumber_cm⁻¹": 89}, "end": {"metals_about_the_emptied_site": "InTi2"}, "end_over_the_start_eV": {"r²SCAN": 0.42, "HSE06": 0.56, "DD-PBE0": 0.55, "HISS": 0.72, "HSE06, relaxed": 0.56}, "barrier_eV": {"r²SCAN": 0.69, "HSE06": 0.77, "DD-PBE0": 0.76, "HISS": 0.86, "HSE06, relaxed": 0.68}, "barrier's_range_across_methods": {"eV": 0.19, "percent_of_their_mean": 25}, "zero-point_change_eV": -0.03, "rates": {"100 °C": {"prefactor_THz": 140.0, "log10_of_the_rate_per_second": {"r²SCAN": 4.8, "HSE06": 3.8, "DD-PBE0": 3.8, "HISS": 2.5, "HSE06, relaxed": 5.0}, "range_in_decades": 2.5}, "250 °C": {"prefactor_THz": 140.0, "log10_of_the_rate_per_second": {"r²SCAN": 7.5, "HSE06": 6.7, "DD-PBE0": 6.8, "HISS": 5.8, "HSE06, relaxed": 7.6}, "range_in_decades": 1.8}, "400 °C": {"prefactor_THz": 140.0, "log10_of_the_rate_per_second": {"r²SCAN": 9.0, "HSE06": 8.4, "DD-PBE0": 8.4, "HISS": 7.7, "HSE06, relaxed": 9.1}, "range_in_decades": 1.4}}}]}, {"charge": "0", "start": {"vacant_O_site_in_the_perfect_film": {"its_metals_(and_how_many_O_each_has)": "In at 2.12 Å (5 O), In at 2.14 Å (5 O), In at 2.15 Å (6 O), In at 2.24 Å (5 O)", "Bader_charge_e": -1.31, "electron's_potential_energy_over_the_mean_at_O_eV": -0.01}, "trapped_electrons": {"of_the_highest_filled_level": "In with 4 O has 14% (and gains 0.49 e), In with 4 O has 11% (and gains 0.40 e), In with 5 O has 5% (and gains 0.17 e)", "closest_of_those_metals": "In–In at 3.08 Å, against 3.22 in the perfect film"}}, "search": "11 relaxations at neighbouring places, 12 NEBs and 15 saddles", "ionising": "It can give electrons to the conduction band. In r²SCAN the lowest such way found has its top 0.11 eV over the start. That is only an upper bound, and has no rate, since the band lies well over its true edge at this k-point.", "hops": "None with a converged saddle and its electrons trapped all the way was found within about 3.5 eV, which doesn't show that there is none.", "notes": ["The search went on past any minimum in which its electrons stayed on the same two metals, or in the same lone pair of a Sn, Sb or Ge, and counted that as its own site."]}], "note_on_the_runs": "A run of rough relaxations has up to four, with the time of all and the steps of the longest.", "run_times": ["rough r²SCAN relaxations of a search, in our DFT code, 9 runs (154 atoms): 231 to 1,366 s each on 4 vCPUs (AMD EPYC, Intel Xeon).", "rough r²SCAN bands, with their saddles and descents, in our DFT code, 54 runs (154 atoms): 295 to 5,105 s each on 4 vCPUs (AMD EPYC, Intel Xeon).", "r²SCAN saddle search and single point, in our DFT code, 4 runs (154 atoms): 488 to 1,469 s each on 8 vCPUs (Intel Xeon).", "single points in HSE06, DD-PBE0, HISS, with the search for lower states, in our DFT code, 6 runs (154 atoms): 39 to 52 s each on one H100.", "HSE06 saddle search and single point, in our DFT code, 3 runs (154 atoms): 30 to 60 s each on one H100.", "r²SCAN relaxation and single point, in our DFT code, 3 runs (154 atoms): 408 to 513 s each on 8 vCPUs (Intel Xeon).", "HSE06 relaxation and single point, in our DFT code, 3 runs (154 atoms): 21 to 24 s each on one H100.", "the whole cell's rough r²SCAN force constants, by finite differences, in our DFT code, 4 runs (154 atoms): 151 to 177 s each on one H100.", "single point with r²SCAN, then the RPA, in our DFT code, 2 runs (154 atoms): 91 s each on one H100."]}